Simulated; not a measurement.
{"formula": "NaAuTe2", "space_group": "P2_1/c", "property": "orbital make-up of the electronic states", "method": {"name": "r²SCAN+rVV10, with Löwdin's projections of the states", "program": "our DFT code", "known_error": "In our tests on 61 crystals, our DFT code and VASP agreed within 0.05 eV on a centre and 1 point on a share nine times in ten, but another choice of orbitals often changes a share by 10 to 60% of itself, and typically moves a centre by 0.1 eV, or by 0.3 for an early metal's d and 0.7 for a metal's p."}, "notes": ["Our DFT code projects the states on free atoms' orbitals, made orthogonal by Löwdin's method, and our own script averages over energy, so counts and shares are approximate.", "A shell's centre is the mean energy of the middle 80% of its filled states, over all its element's atoms, and its marks are the means around their 10% and 90% points. Its count includes its share of the bonds, so a formally empty shell has one too.", "Energies are from the valence-band top, and states are counted down to −12 eV, or −17 for Te 5s and Te 5p. A shell may have gaps between its marks, so its centre is a mean and needn't be a level. Weight in a distant band can pull a mark far out, and the centre too.", "The shares of the highest filled and the lowest empty state are means over any states that are degenerate with them. Those within 0.3 eV can differ, since a flatter band nearby can outweigh that state.", "The rest of the states lies in shells that aren't named, such as most elements' outer s, or in no orbital, as between the atoms. Most metals' empty p shells aren't projected on, so their neighbours' counts and shares take in part of that weight.", "These states are calculated without spin–orbit coupling, which would split Au 5d and Te 5p.", "The remaining notes are on the crystal's structure and ground state.", "Without spin–orbit coupling, a narrow gap in r²SCAN+rVV10 of a compound of Sb, Te, Hg or Tl can be too wide as well as too narrow.", "With spin–orbit coupling a gap in r²SCAN+rVV10 is usually too narrow, so it needn't be nearer the real one than the gap without."], "structure": {"cell": {"a": 7.564, "b": 8.886, "c": 7.191, "beta": 106}, "sites": [["Na", "4e", 0.2288, 0.1316, 0.0165], ["Au", "4e", 0.2775, 0.6305, 0.9878], ["Te", "4e", 0.0808, 0.662, 0.2472], ["Te", "4e", 0.4812, 0.0808, 0.7111]], "relaxed_in": "r²SCAN+rVV10", "starting_structure": "a guess, made by putting other elements into another crystal's structure, and relaxing or resizing it with learned potentials"}, "values": {"filled_shells": {"Au 5d": {"electrons_per_atom": 9.6, "centre_eV": -4.43, "lower_mark_eV": -5.6, "upper_mark_eV": -2.8}, "Te 5s": {"electrons_per_atom": 1.9, "centre_eV": -10.86, "lower_mark_eV": -11.8, "upper_mark_eV": -7.2}, "Te 5p": {"electrons_per_atom": 4.6, "centre_eV": -2.11, "lower_mark_eV": -5.2, "upper_mark_eV": -0.5}}, "shares_within_0.3_eV_of_the_valence_band_top_percent": {"Te 5p": 92, "Au 5d": 5, "the rest": 3}, "shares_within_0.3_eV_of_the_conduction_band_bottom_percent": {"Te 5p": 72, "Au 5d": 16, "Te 5s": 4, "the rest": 8}, "shares_of_the_highest_filled_state_percent": {"Te 5p": 95, "Au 5d": 4, "the rest": 2}, "shares_of_the_lowest_empty_state_percent": {"Te 5p": 71, "Au 5d": 17, "Te 5s": 4, "the rest": 7}}, "ground_state": {"method": "r²SCAN+rVV10", "program": "our DFT code", "energy_above_hull_meV_per_atom": 0, "magnetic_order": "none"}, "run_times": {"this_property": ["Our DFT code, r²SCAN+rVV10 single point with density of states (16 atoms, 80 k-points, 448-point k-mesh for the density of states): 1.9 min on 16 vCPUs (Intel Xeon)."]}}